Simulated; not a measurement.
{"material": "Fm-3m RbH(100) on I4mm Pb₂ZrTiO₆(110) [perovskite (100)]", "family": "junctions of semiconductors and insulators", "design": {"substrate": "Pb2ZrTiO6", "film": "RbH", "fit": 1}, "method": "One abrupt interface between two stoichiometric slabs in vacuum, at 0 K, with the film strained to the substrate. Indices are on the axes of each space group's standard setting. Each crystal was relaxed beforehand in r²SCAN+rVV10 in VASP. The learned potential PET-MAD ranked its faces and endings, and with D3 chose the arrangement, and but for magnetic metals and some other magnets set the film's thinning and inner displacements and each slab's far face, which DFT holds as they are. r²SCAN+rVV10 in our DFT code (PAW, 480 eV, dipole correction) relaxed up to 6 Å on each side of the interface, and the same atoms of each slab alone, for up to three pairs of endings. The values are those of the pair with the highest work of separation less the cost of its two cuts, which is the potential's less what the bare slabs gain in DFT. Band edges are those of the unstrained bulk crystals in HSE06, plus any spin–orbit shift, lined up by the atoms' potentials in each slab's middle, and followed to the interface along any field there. The spin–orbit shifts of Pb₂ZrTiO₆ are HSE06's own, on that build. They're how far the whole zone's edges move, against the mean potential, when the coupling is turned on. The spin–orbit shifts of RbH are from r²SCAN in VASP.", "check_against_measurements": {"summary": "The valence offsets were compared with published measurements on 103 pairs, whatever face was measured, and the conduction offsets on 40, many of them derived from measured gaps. They were 0.91 and 0.93 eV off (root mean square). Half of the valence offsets were within 0.38 eV, but 19 missed by over 1 eV, and the worst by 3.9 eV. Sorted afterwards, those with a face that is said to be made neutral by a partly filled plane, or with a warning of a field, did no better than predicting no change, and those with a gap of over 6 eV were about 1.2 eV off. The work and the dipole are unchecked. About a fifth of the library was added after this comparison: most of its magnets, ordered alloys and semimetals, every crystal of over 24 atoms, and those with Pr, Nd or a noble gas.", "properties": {"valence offset": {"bar": "missed, with a mean error in a change of 0.92 eV, against a bar of 0.35 and 1.76 for predicting no change", "least_change_taken_as_resolved": "0.95 eV"}, "conduction offset": {"bar": "missed, with a mean error in a change of 0.70 eV, against a bar of 0.35 and 1.42 for predicting no change", "least_change_taken_as_resolved": "0.95 eV"}}}, "known_limit": "Our DFT code often warns that a k-mesh, which is shifted off Γ, lacks the crystal's symmetry. For 107 bulk crystals with that warning, the HSE06 gaps were within 0.1 eV of VASP's. Its effect on the slabs is untested.", "warnings": ["Pb₂ZrTiO₆ is a small ordered cell, which stands for a crystal whose mixed atoms are usually disordered. Its gap and band edges may differ from a random one's by a few tenths of an eV.", "Nothing tests how far the two crystals would react in time, or whether this interface could be grown. Other faces, endings or oxygen contents can give very different values."], "caution": "Some of these results are doubtful; see the notes after them.", "substrate": {"formula": "Pb2ZrTiO6", "space_group": "I4mm", "lattice_lengths_A": [5.683, 5.683, 8.287], "face": "(110)", "cells_in_the_ending": 1, "outer_planes_before_relaxing": "ZrTiO₄, Pb₂O₂ at 2.0 Å", "on_the_relaxed_bare_face": "each element's outermost atom lies at a depth of 0.0 Å for O, 0.1 Å for Zr, 0.2 Å for Ti and 1.7 Å for Pb", "hse06_gap_eV": 3.11, "r2scan_rvv10_gap_without_spin_orbit_coupling_eV": 2.58, "spin_orbit_coupling_included": true, "bare_ionisation_energy_eV": 5.81, "bare_electron_affinity_eV": 2.7}, "film": {"formula": "RbH", "space_group": "Fm-3m", "lattice_lengths_A": [5.961, 5.961, 5.961], "face": "(100)", "cells_in_the_ending": 1, "outer_planes_before_relaxing": "RbH, RbH at 3.0 Å", "on_the_relaxed_bare_face": "each element's outermost atom lies at a depth of 0.0 Å for Rb and 0.1 Å for H", "note": "The lattice lengths are the unstrained crystal's, and the bare levels the strained film's.", "hse06_gap_eV": 3.9, "r2scan_rvv10_gap_without_spin_orbit_coupling_eV": 3.24, "spin_orbit_coupling_included": true, "bare_ionisation_energy_eV": 3.81, "bare_electron_affinity_eV": -0.1}, "fit": "2 cells of RbH(100) on 1 of Pb₂ZrTiO₆(110), with [010] along [1-11], in 33.3 Å² and 78 atoms; the film is strained by −1.7% and −4.7% in the plane and +0.5% along its normal", "values": {"valence_offset_eV": 0.24, "conduction_offset_eV": 1.03, "work_of_separation_J_per_m2": 1.62, "shortest_distance_across_A": 1.98, "interface_dipole_eV": -1.77, "alignment": "staggered (type II), with the lower conduction edge in Pb₂ZrTiO₆ and the higher valence edge in RbH"}, "standard_errors": {}, "definitions": {"valence_offset_eV": "The film's valence edge less the substrate's.", "conduction_offset_eV": "The film's conduction edge less the substrate's.", "work_of_separation_J_per_m2": "The energy to part the interface into two relaxed slabs, with the film still strained.", "shortest_distance_across_A": "The shortest distance between an atom of the substrate and one of the film.", "interface_dipole_eV": "How far joining raises the film's levels against the substrate's, from where a common vacuum level puts them."}, "search": ["the learned potential PET-MAD, with D3's dispersion, relaxed 32 placings of 2 pairs of endings, and has a work of separation of 1.66 J/m² for this one", "Pb₂ZrTiO₆ ends, before relaxing and in one cell of its face, in ZrTiO₄, Pb₂O₂ at 2.0 Å", "RbH ends, before relaxing and in one cell of its face, in RbH, RbH at 3.0 Å", "Pb₂ZrTiO₆'s indices are on its ordered cell's axes, and its (110) is the (100) face of its parent perovskite"], "other_endings": ["in the same DFT with Pb₂ZrTiO₆ ending in Pb₂O₂, ZrTiO₄ at 2.1 Å, which ranks 0.99 J/m² behind: valence offset +0.12 eV, conduction offset +0.91 eV, dipole −1.68 eV and work of separation 0.62 J/m², with a bare ionisation energy of 5.60 eV for Pb₂ZrTiO₆ and H–Pb nearest across (its joined cell's furthest atom, of O, moved 0.49 Å)"], "bonding": "shortest distance across 1.98 Å (H–Ti, the film's atom first); contacts within 1.17 times their covalent radii and 0.7 Å of both atoms' shortest: H–Ti 3.0 per nm² at 1.98 Å, H–Zr 3.0 per nm² at 2.14 Å, Rb–O 24.0 per nm² at 2.85–3.02 Å", "structure": {"cell_A": [[5.772, 0.0, 0.0], [-0.177, 5.769, 0.0], [0.0, 0.0, 51.2]], "symbols": "O Pb Pb O Zr Ti O O O O O Pb Pb O Zr Ti O O O O O Pb Pb O Zr Ti O O O O O Pb Pb O Zr Ti O O O O O Pb Pb O Zr Ti O O O O Rb H Rb H Rb H Rb H Rb H Rb H Rb H Rb H Rb H Rb H Rb H Rb H Rb H Rb H", "substrate_atoms": 50, "positions_from_the_learned_potential_A": [[4.8, 1.56, 6.57], [4.1, 3.86, 6.67], [1.29, 1.42, 6.6], [1.71, 3.7, 6.7], [4.5, 1.13, 8.57], [1.47, 4.09, 8.52], [3.43, 2.86, 8.62], [-0.03, 5.16, 8.46], [2.82, 5.53, 8.49], [0.63, 2.26, 8.67], [1.75, 3.92, 10.53], [1.43, 1.33, 10.68], [4.19, 4.09, 10.63], [4.72, 1.11, 10.65], [1.51, 4.14, 12.61], [4.49, 1.24, 12.61], [0.11, 5.5, 12.61], [3.18, 2.52, 12.61], [0.28, 2.45, 12.61], [3.16, 5.42, 12.61], [4.69, 1.05, 14.56], [4.25, 4.28, 14.62], [1.45, 1.39, 14.62], [1.72, 3.93, 14.68], [4.48, 1.25, 16.63], [1.52, 4.12, 16.63], [3.08, 2.61, 16.63], [0.2, 5.4, 16.63], [3.07, 5.33, 16.63], [0.36, 2.53, 16.63], [1.72, 3.93, 18.58], [1.45, 1.39, 18.64], [4.25, 4.28, 18.64], [4.69, 1.05, 18.7], [1.51, 4.13, 20.64], [4.5, 1.26, 20.64], [0.05, 5.43, 20.66], [3.22, 2.54, 20.64], [0.31, 2.41, 20.64], [3.13, 5.44, 20.64], [4.66, 1.04, 22.6], [4.29, 4.33, 22.62], [1.5, 1.45, 22.78], [1.71, 3.92, 22.71], [4.49, 1.26, 24.63], [1.52, 4.17, 24.62], [3.06, 2.59, 24.7], [0.19, 5.42, 24.68], [3.0, 5.39, 24.68], [0.31, 2.59, 24.66], [1.63, 1.17, 44.63], [1.54, 4.05, 44.55], [1.56, 4.07, 41.63], [1.64, 1.18, 41.64], [1.64, 1.17, 38.64], [1.55, 4.06, 38.64], [1.55, 4.06, 35.64], [1.64, 1.17, 35.64], [1.64, 1.17, 32.64], [1.55, 4.06, 32.64], [1.56, 4.07, 29.65], [1.64, 1.19, 29.72], [1.66, 1.2, 26.74], [1.58, 4.06, 26.61], [4.43, 4.06, 44.63], [4.52, 1.17, 44.55], [4.53, 1.18, 41.63], [4.43, 4.06, 41.64], [4.43, 4.06, 38.64], [4.52, 1.17, 38.64], [4.52, 1.17, 35.64], [4.43, 4.06, 35.64], [4.43, 4.06, 32.64], [4.52, 1.17, 32.64], [4.53, 1.19, 29.68], [4.44, 4.07, 29.71], [4.46, 4.07, 26.72], [4.59, 1.15, 26.74]], "relaxed_positions_A": [[4.8, 1.56, 6.57], [4.1, 3.86, 6.67], [1.29, 1.42, 6.6], [1.71, 3.7, 6.7], [4.5, 1.13, 8.57], [1.47, 4.09, 8.52], [3.43, 2.86, 8.62], [-0.03, 5.16, 8.46], [2.82, 5.53, 8.49], [0.63, 2.26, 8.67], [1.75, 3.92, 10.53], [1.43, 1.33, 10.68], [4.19, 4.09, 10.63], [4.72, 1.11, 10.65], [1.51, 4.14, 12.61], [4.49, 1.24, 12.61], [0.11, 5.5, 12.61], [3.18, 2.52, 12.61], [0.28, 2.45, 12.61], [3.16, 5.42, 12.61], [4.69, 1.05, 14.56], [4.25, 4.28, 14.62], [1.45, 1.39, 14.62], [1.72, 3.93, 14.68], [4.48, 1.25, 16.63], [1.52, 4.12, 16.63], [3.08, 2.61, 16.63], [0.2, 5.4, 16.63], [3.07, 5.33, 16.63], [0.36, 2.53, 16.63], [1.72, 3.93, 18.58], [1.45, 1.39, 18.64], [4.25, 4.28, 18.64], [4.69, 1.05, 18.7], [1.5, 4.14, 20.64], [4.5, 1.25, 20.64], [0.08, 5.46, 20.65], [3.21, 2.53, 20.64], [0.3, 2.42, 20.64], [3.14, 5.44, 20.64], [4.68, 1.05, 22.6], [4.25, 4.29, 22.67], [1.47, 1.42, 22.73], [1.73, 3.92, 22.71], [4.49, 1.26, 24.62], [1.51, 4.15, 24.61], [3.07, 2.61, 24.71], [0.2, 5.41, 24.68], [3.01, 5.39, 24.66], [0.3, 2.6, 24.66], [1.64, 1.18, 44.67], [1.55, 4.06, 44.59], [1.56, 4.07, 41.67], [1.64, 1.18, 41.68], [1.64, 1.18, 38.68], [1.55, 4.07, 38.68], [1.55, 4.07, 35.68], [1.64, 1.18, 35.68], [1.64, 1.18, 32.69], [1.55, 4.07, 32.69], [1.56, 4.07, 29.67], [1.65, 1.19, 29.73], [1.67, 1.19, 26.74], [1.59, 4.06, 26.59], [4.44, 4.06, 44.67], [4.52, 1.17, 44.59], [4.54, 1.19, 41.67], [4.44, 4.07, 41.68], [4.44, 4.07, 38.68], [4.53, 1.18, 38.68], [4.53, 1.18, 35.68], [4.44, 4.07, 35.68], [4.44, 4.07, 32.69], [4.53, 1.18, 32.69], [4.53, 1.18, 29.7], [4.44, 4.07, 29.73], [4.46, 4.07, 26.73], [4.58, 1.16, 26.76]], "largest_force_eV_per_A": 0.023}, "notes_on_the_results": {"warnings": ["The comparison with measurements had no search of the whole zone, and took every spin–orbit shift from r²SCAN, so it doesn't test how the edges of Pb₂ZrTiO₆ are found here."]}, "run_times": ["structure search with the learned potential PET-MAD and D3 (78 atoms): 210 s on 16 vCPUs (AMD EPYC).", "r²SCAN+rVV10 potentials and edges of a bulk crystal in our DFT code, 2 runs (2 to 10 atoms): 5 to 7 s each on 16 vCPUs (AMD EPYC).", "HSE06 band edges of a bulk crystal in our DFT code, 2 runs (2 to 10 atoms): 5 to 39 s each on 16 vCPUs (AMD EPYC, Intel Xeon).", "r²SCAN+rVV10 relaxation of a slab in our DFT code, 5 runs (28 to 78 atoms): 22 to 197 s each on 16 vCPUs (AMD EPYC, Intel Xeon).", "r²SCAN+rVV10 single point of a slab in our DFT code, 5 runs (28 to 78 atoms): 10 to 69 s each on 16 vCPUs (AMD EPYC, Intel Xeon).", "HSE06 band edges of Pb₂ZrTiO₆, at listed points and over the zone, in our DFT code (10 atoms): 21 s on 16 vCPUs (AMD EPYC).", "HSE06 band edges of Pb₂ZrTiO₆ over the zone, without and with spin–orbit coupling, each started from r²SCAN, in our DFT code (10 atoms): 351 s on 16 vCPUs (Intel Xeon).", "HSE06 band edges of RbH, at listed points and over the zone, in our DFT code (2 atoms): 10 s on 16 vCPUs (AMD EPYC)."]}